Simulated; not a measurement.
{"material": "Pm-3m LaB₆(111) on P-6m2 InSe(0001)", "family": "metals on semiconductors and insulators", "design": {"substrate": "InSe P-6m2", "film": "LaB6", "fit": 1}, "method": "One abrupt interface between two stoichiometric slabs in vacuum, at 0 K, with the film strained to the substrate. Indices are on the axes of each space group's standard setting. Each crystal was relaxed beforehand in r²SCAN+rVV10 in VASP. The learned potential PET-MAD ranked its faces and endings, and with D3 chose the arrangement, and but for magnetic metals and some other magnets set the film's thinning and inner displacements and each slab's far face, which DFT holds as they are. r²SCAN+rVV10 in our DFT code (PAW, 480 eV, dipole correction) relaxed up to 6 Å on each side of the interface, and the same atoms of each slab alone, for up to three pairs of endings. The values are those of the pair with the highest work of separation less the cost of its two cuts, which is the potential's less what the bare slabs gain in DFT. Band edges are those of the unstrained bulk crystals in HSE06, plus any spin–orbit shift from r²SCAN in VASP, lined up by the atoms' potentials in each slab's middle, and followed to the interface along any field there.", "check_against_measurements": {"summary": "The barriers were compared with published measurements on 249 pairs, whatever face was measured and with a pair's two barriers related by its measured gap, and were 0.45 eV off for electrons and 0.53 for holes (root mean square), with the largest misses on wide gaps. Their differences between two substrates under one metal beat predicting none, though for electrons only narrowly without the gaps of over 5 eV, but those between two metals on one substrate didn't: they were 0.44 eV off against 0.38, though 70% of those measured at 0.2 eV or more had the right sign. The works were compared with those of 62 pairs, mostly from liquid drops on ceramics or glass and then raised by 28% (the median by which the solid metals' calculated surface energies exceed their liquids' measured surface tensions), and were 0.76 J/m² too high on average, most of all on nitrides, SiC and diamond, and their differences were worse than predicting none (1.04 against 0.54 J/m²). The dipole is unchecked. Where two metals' barriers were calculated to differ by 0.65 eV or more, the measured difference was typically a third of that, so a ranking of metals is the calculation's, and may not hold in real contacts. The 25 electron barriers that were calculated at 0.6 eV or less, with 1.5 eV or more for holes, were 0.5 eV too low on average. About a fifth of the library was added after this comparison: most of its magnets, ordered alloys and semimetals, every crystal of over 24 atoms, and those with Pr, Nd or a noble gas. Eleven electron barriers with those metals, seven of them Cr's, were then 0.77 eV off, or 0.43 without Cr on BN, which was 2.2 eV too low. Three more were stopped unfinished.", "properties": {"electron barrier": {"bar": "missed, with an error in a change of substrate of 0.63 eV, against a bar of 0.40 and 1.31 for predicting no change", "least_change_taken_as_resolved": "0.65 eV"}, "hole barrier": {"bar": "missed, with an error in a change of substrate of 0.80 eV, against a bar of 0.40 and 1.71 for predicting no change", "least_change_taken_as_resolved": "0.8 eV"}}, "failed": {"a barrier's change between two metals on one substrate": "an error of 0.44 eV, against a bar of 0.40 and 0.38 for predicting no change", "work of separation": "an error in a change of 1.04 J/m², against a bar of 0.45 and 0.54 for predicting no change"}}, "known_limit": "Against measurements of liquid metals on crystals with a gap, this method's works of separation did worse than predicting no change. They are those of ideal, clean faces, and can be many times the measured ones, above all on diamond, SiC and nitrides.", "warnings": ["Nothing tests whether the two crystals would react, or whether this interface could be grown. Other faces, endings or oxygen contents can give very different values."], "caution": "Some of these results are doubtful; see the notes after them.", "substrate": {"formula": "InSe", "space_group": "P-6m2", "lattice_lengths_A": [4.026, 4.026, 16.891], "face": "(0001)", "cells_in_the_ending": 1, "outer_planes_before_relaxing": "Se, In at 1.3 Å", "hse06_gap_eV": 1.1, "r2scan_rvv10_gap_without_spin_orbit_coupling_eV": 0.79, "spin_orbit_coupling_included": true, "bare_ionisation_energy_eV": 5.66, "bare_electron_affinity_eV": 4.56}, "film": {"formula": "LaB6", "space_group": "Pm-3m", "lattice_lengths_A": [4.148, 4.148, 4.148], "face": "(111)", "cells_in_the_ending": 1, "outer_planes_before_relaxing": "B₃, La at 0.5 Å, B₃ at 1.0 Å, B₃ at 2.4 Å", "note": "The lattice lengths are the unstrained crystal's, and the bare levels the strained film's.", "bare_work_function_eV": 3.72}, "fit": "3 cells of LaB₆(111) on 7 of InSe(0001), with [11-2] along [5-4-10], in 98.3 Å² and 217 atoms; the film is strained by +4.8% and +4.8% in the plane and −3.0% along its normal", "values": {"electron_barrier_eV": -0.39, "hole_barrier_eV": 1.49, "work_of_separation_J_per_m2": 0.37, "shortest_distance_across_A": 3.05, "interface_dipole_eV": -0.45}, "standard_errors": {"electron_barrier_eV": 0.39, "hole_barrier_eV": 0.39, "interface_dipole_eV": 0.39}, "definitions": {"electron_barrier_eV": "The substrate's conduction edge less the Fermi level.", "hole_barrier_eV": "The Fermi level less the substrate's valence edge.", "work_of_separation_J_per_m2": "The energy to part the interface into two relaxed slabs, with the film still strained.", "shortest_distance_across_A": "The shortest distance between an atom of the substrate and one of the film.", "interface_dipole_eV": "How far joining raises the film's levels against the substrate's, from where a common vacuum level puts them.", "standard_errors": "Rough allowances for tied endings, a field in a slab, charge in r²SCAN's bands or a semimetal's gap on the k-mesh. They aren't statistical, and leave out the method's own error."}, "search": ["the learned potential PET-MAD, with D3's dispersion, relaxed 32 placings, and has a work of separation of 0.36 J/m² for this one", "InSe ends, before relaxing and in one cell of its face, in Se, In at 1.3 Å", "LaB₆ ends, before relaxing and in one cell of its face, in B₃, La at 0.5 Å, B₃ at 1.0 Å, B₃ at 2.4 Å"], "other_endings": [], "bonding": "shortest distance across 3.05 Å (B–Se, the film's atom first); contacts within 1.17 times their covalent radii and 0.7 Å of both atoms' shortest: La–Se 3.1 per nm² at 3.41–3.44 Å", "structure": {"cell_A": [[-2.013, 10.46, 0.0], [-8.052, -6.973, 0.0], [0.0, 0.0, 57.6]], "symbols": "Se In In Se Se In In Se Se In In Se Se In In Se Se In In Se Se In In Se Se In In Se Se In In Se Se In In Se Se In In Se Se In In Se Se In In Se Se In In Se Se In In Se Se In In Se Se In In Se Se In In Se Se In In Se Se In In Se Se In In Se Se In In Se Se In In Se Se In In Se Se In In Se Se In In Se Se In In Se Se In In Se Se In In Se B B B La B B B B B B La B B B B B B La B B B B B B La B B B B B B La B B B B B B La B B B B B B La B B B B B B La B B B B B B La B B B B B B La B B B B B B La B B B B B B La B B B B B B La B B B B B B La B B B B B B La B B B", "substrate_atoms": 112, "positions_from_the_learned_potential_A": [[-6.03, -3.48, 7.06], [-6.03, -1.16, 8.33], [-6.04, -1.16, 11.12], [-6.04, -3.49, 12.38], [-4.03, -2.32, 15.51], [-6.04, -3.49, 16.77], [-6.04, -3.49, 19.56], [-4.03, -2.32, 20.83], [-6.04, -3.49, 23.95], [-6.04, -1.16, 25.22], [-6.04, -1.16, 28.01], [-6.04, -3.49, 29.27], [-4.03, -2.32, 32.4], [-6.04, -3.49, 33.64], [-6.0, -3.48, 36.43], [-4.03, -2.34, 37.78], [-8.05, 0.01, 7.06], [-8.05, 2.33, 8.33], [-8.05, 2.32, 11.12], [-8.05, -0.0, 12.38], [-6.04, 1.16, 15.51], [-8.05, -0.0, 16.77], [-8.05, -0.0, 19.56], [-6.04, 1.16, 20.83], [-8.05, -0.0, 23.95], [-8.05, 2.32, 25.22], [-8.05, 2.32, 28.01], [-8.05, -0.0, 29.27], [-6.04, 1.16, 32.4], [-8.05, 0.01, 33.67], [-8.02, -0.06, 36.5], [-5.98, 1.17, 37.79], [-4.02, 0.01, 7.06], [-4.02, 2.33, 8.33], [-4.03, 2.32, 11.12], [-4.03, -0.0, 12.38], [-2.01, 1.16, 15.51], [-4.03, -0.0, 16.77], [-4.03, -0.0, 19.56], [-2.01, 1.16, 20.83], [-4.03, -0.0, 23.95], [-4.03, 2.32, 25.22], [-4.03, 2.32, 28.01], [-4.03, -0.0, 29.27], [-2.01, 1.16, 32.4], [-4.03, -0.0, 33.64], [-4.02, -0.06, 36.43], [-2.06, 1.2, 37.68], [-6.03, 3.49, 7.06], [-6.03, 5.82, 8.33], [-6.04, 5.81, 11.12], [-6.04, 3.49, 12.38], [-4.03, 4.65, 15.51], [-6.04, 3.49, 16.77], [-6.04, 3.49, 19.56], [-4.03, 4.65, 20.83], [-6.04, 3.49, 23.95], [-6.04, 5.81, 25.22], [-6.04, 5.81, 28.01], [-6.04, 3.49, 29.27], [-4.03, 4.65, 32.4], [-6.05, 3.49, 33.67], [-6.0, 3.5, 36.5], [-3.94, 4.65, 37.68], [-8.05, -6.97, 7.06], [-8.05, -4.64, 8.33], [-8.05, -4.65, 11.12], [0.0, 0.0, 12.38], [-8.05, 4.65, 15.51], [0.0, 0.0, 16.77], [0.0, 0.0, 19.56], [-8.05, 4.65, 20.83], [0.0, 0.0, 23.95], [-8.05, -4.65, 25.22], [-8.05, -4.65, 28.01], [0.0, 0.0, 29.27], [-8.05, 4.65, 32.4], [-2.01, 10.45, 33.67], [-0.03, -0.01, 36.51], [-8.08, 4.66, 37.79], [-2.01, 3.49, 7.06], [-2.01, 5.82, 8.33], [-2.01, 5.81, 11.12], [-2.01, 3.49, 12.38], [-8.05, -2.32, 15.51], [-2.01, 3.49, 16.77], [-2.01, 3.49, 19.56], [-8.05, -2.32, 20.83], [-2.01, 3.49, 23.95], [-2.01, 5.81, 25.22], [-2.01, 5.81, 28.01], [-2.01, 3.49, 29.27], [-8.05, -2.32, 32.4], [-2.01, 3.49, 33.6], [-2.0, 3.47, 36.33], [-8.07, -2.42, 37.68], [-4.02, 6.98, 7.06], [-2.01, -1.16, 8.33], [-2.01, -1.16, 11.12], [-4.03, 6.97, 12.38], [-2.01, 8.14, 15.51], [-4.03, 6.97, 16.77], [-4.03, 6.97, 19.56], [-2.01, 8.14, 20.83], [-4.03, 6.97, 23.95], [-2.01, -1.16, 25.22], [-2.01, -1.16, 28.01], [-4.03, 6.97, 29.27], [-2.01, 8.14, 32.4], [-4.03, 6.98, 33.65], [-4.05, 6.98, 36.44], [-2.0, 8.06, 37.79], [-5.53, 1.44, 50.54], [-1.9, 7.56, 50.54], [-8.49, 4.84, 50.54], [-1.25, -0.04, 50.16], [-7.02, 1.95, 49.91], [-8.77, 1.61, 49.91], [-8.19, 3.3, 49.91], [-8.96, 2.62, 48.43], [-7.21, 2.97, 48.44], [-7.79, 1.28, 48.43], [-6.64, -4.69, 47.85], [-2.3, 10.08, 47.5], [-2.07, -0.72, 47.5], [-1.47, 1.0, 47.5], [-2.25, 0.32, 46.06], [-0.48, 0.63, 46.06], [-3.12, 9.41, 46.06], [-7.98, 2.29, 45.62], [-3.64, 0.8, 45.12], [-7.43, -5.37, 45.12], [-2.83, 7.97, 45.12], [-5.63, 1.46, 43.7], [-1.84, 7.64, 43.7], [-8.45, 4.75, 43.7], [-1.3, -0.02, 43.38], [-7.02, 1.95, 42.79], [-8.77, 1.63, 42.79], [-8.18, 3.31, 42.79], [-8.96, 2.64, 41.32], [-7.21, 2.96, 41.33], [-7.8, 1.29, 41.33], [-6.51, -4.85, 40.91], [-2.39, 10.12, 40.71], [-1.98, -0.67, 40.71], [-1.45, 0.9, 40.67], [-3.52, 7.25, 50.54], [-5.93, -4.06, 50.54], [-4.46, 0.19, 50.54], [-7.29, -1.2, 50.16], [-5.0, 7.76, 49.91], [-4.74, -3.03, 49.91], [-4.16, -1.35, 49.91], [-4.94, -2.02, 48.43], [-3.19, -1.68, 48.44], [-5.78, 7.09, 48.43], [-4.62, 1.12, 47.85], [-6.33, -1.54, 47.5], [-8.11, -1.88, 47.5], [-7.51, -0.17, 47.5], [-8.29, -0.84, 46.06], [-6.52, -0.54, 46.06], [-7.14, -2.22, 46.06], [-3.96, -2.36, 45.62], [-1.63, 6.61, 45.12], [-5.42, 0.44, 45.12], [-6.86, -3.66, 45.12], [-3.61, 7.28, 43.69], [-5.86, -3.99, 43.69], [-4.43, 0.1, 43.69], [-7.33, -1.26, 43.37], [-5.01, 7.76, 42.78], [-4.75, -3.02, 42.78], [-4.16, -1.34, 42.78], [-4.94, -2.01, 41.32], [-3.19, -1.69, 41.31], [-5.8, 7.1, 41.31], [-4.83, 1.05, 40.91], [-6.43, -1.47, 40.71], [-8.04, -1.79, 40.67], [-7.51, -0.25, 40.71], [-7.55, -4.37, 50.54], [-3.92, 1.75, 50.54], [-2.45, 6.01, 50.54], [-5.28, 4.61, 50.16], [-0.98, 3.12, 49.91], [-2.73, 2.78, 49.91], [-2.15, 4.46, 49.91], [-2.92, 3.79, 48.43], [-1.17, 4.13, 48.44], [-1.75, 2.44, 48.43], [-2.61, 6.93, 47.85], [-4.31, 4.27, 47.5], [-6.1, 3.93, 47.5], [-5.5, 5.64, 47.5], [-6.27, 4.97, 46.06], [-4.51, 5.27, 46.06], [-5.13, 3.6, 46.06], [-1.94, 3.45, 45.62], [-7.67, 5.45, 45.12], [-3.4, 6.25, 45.12], [-4.84, 2.16, 45.12], [-7.64, -4.35, 43.68], [-3.85, 1.82, 43.68], [-2.42, 5.92, 43.68], [-5.23, 4.61, 43.37], [-0.98, 3.11, 42.75], [-2.74, 2.79, 42.75], [-2.14, 4.47, 42.75], [-2.93, 3.8, 41.29], [-1.18, 4.14, 41.29], [-1.76, 2.45, 41.28], [-2.52, 7.11, 40.92], [-4.42, 4.31, 40.67], [-6.03, 3.99, 40.71], [-5.52, 5.54, 40.71]], "relaxed_positions_A": [[-6.03, -3.48, 7.06], [-6.03, -1.16, 8.33], [-6.04, -1.16, 11.12], [-6.04, -3.49, 12.38], [-4.03, -2.32, 15.51], [-6.04, -3.49, 16.77], [-6.04, -3.49, 19.56], [-4.03, -2.32, 20.83], [-6.04, -3.49, 23.95], [-6.04, -1.16, 25.22], [-6.04, -1.16, 28.01], [-6.04, -3.49, 29.27], [-4.03, -2.32, 32.4], [-6.04, -3.49, 33.64], [-6.02, -3.48, 36.42], [-4.02, -2.32, 37.73], [-8.05, 0.01, 7.06], [-8.05, 2.33, 8.33], [-8.05, 2.32, 11.12], [-8.05, 0.0, 12.38], [-6.04, 1.16, 15.51], [-8.05, 0.0, 16.77], [-8.05, 0.0, 19.56], [-6.04, 1.16, 20.83], [-8.05, 0.0, 23.95], [-8.05, 2.32, 25.22], [-8.05, 2.32, 28.01], [-8.05, 0.0, 29.27], [-6.04, 1.16, 32.4], [-8.05, 0.0, 33.68], [-8.05, -0.03, 36.51], [-6.0, 1.17, 37.78], [-4.02, 0.01, 7.06], [-4.02, 2.33, 8.33], [-4.03, 2.32, 11.12], [-4.03, 0.0, 12.38], [-2.01, 1.16, 15.51], [-4.03, 0.0, 16.77], [-4.03, 0.0, 19.56], [-2.01, 1.16, 20.83], [-4.03, 0.0, 23.95], [-4.03, 2.32, 25.22], [-4.03, 2.32, 28.01], [-4.03, 0.0, 29.27], [-2.01, 1.16, 32.4], [-4.03, 0.0, 33.64], [-4.03, -0.02, 36.42], [-2.07, 1.21, 37.69], [-6.03, 3.49, 7.06], [-6.03, 5.82, 8.33], [-6.04, 5.81, 11.12], [-6.04, 3.49, 12.38], [-4.03, 4.65, 15.51], [-6.04, 3.49, 16.77], [-6.04, 3.49, 19.56], [-4.03, 4.65, 20.83], [-6.04, 3.49, 23.95], [-6.04, 5.81, 25.22], [-6.04, 5.81, 28.01], [-6.04, 3.49, 29.27], [-4.03, 4.65, 32.4], [-6.04, 3.49, 33.68], [-6.01, 3.51, 36.51], [-3.95, 4.68, 37.67], [-8.05, -6.97, 7.06], [-8.05, -4.64, 8.33], [-8.05, -4.65, 11.12], [0.0, 0.0, 12.38], [-8.05, 4.65, 15.51], [0.0, 0.0, 16.77], [0.0, 0.0, 19.56], [-8.05, 4.65, 20.83], [0.0, 0.0, 23.95], [-8.05, -4.65, 25.22], [-8.05, -4.65, 28.01], [0.0, 0.0, 29.27], [-8.05, 4.65, 32.4], [-2.01, 10.45, 33.68], [-0.03, 0.02, 36.51], [-8.07, 4.68, 37.78], [-2.01, 3.49, 7.06], [-2.01, 5.82, 8.33], [-2.01, 5.81, 11.12], [-2.01, 3.49, 12.38], [-8.05, -2.32, 15.51], [-2.01, 3.49, 16.77], [-2.01, 3.49, 19.56], [-8.05, -2.32, 20.83], [-2.01, 3.49, 23.95], [-2.01, 5.81, 25.22], [-2.01, 5.81, 28.01], [-2.01, 3.49, 29.27], [-8.05, -2.32, 32.4], [-2.01, 3.49, 33.61], [-2.01, 3.49, 36.34], [-8.07, -2.4, 37.69], [-4.02, 6.98, 7.06], [-2.01, -1.16, 8.33], [-2.01, -1.16, 11.12], [-4.03, 6.97, 12.38], [-2.01, 8.14, 15.51], [-4.03, 6.97, 16.77], [-4.03, 6.97, 19.56], [-2.01, 8.14, 20.83], [-4.03, 6.97, 23.95], [-2.01, -1.16, 25.22], [-2.01, -1.16, 28.01], [-4.03, 6.97, 29.27], [-2.01, 8.14, 32.4], [-4.02, 6.98, 33.64], [-4.04, 6.99, 36.42], [-2.02, 8.1, 37.78], [-5.54, 1.44, 50.55], [-1.91, 7.56, 50.55], [-8.49, 4.85, 50.55], [-1.26, -0.03, 50.17], [-7.02, 1.96, 49.91], [-8.78, 1.62, 49.91], [-8.19, 3.3, 49.92], [-8.97, 2.63, 48.44], [-7.22, 2.97, 48.44], [-7.8, 1.28, 48.44], [-6.64, -4.69, 47.86], [-2.31, 10.08, 47.51], [-2.08, -0.71, 47.51], [-1.48, 1.0, 47.51], [-2.25, 0.33, 46.07], [-0.49, 0.63, 46.07], [-3.13, 9.41, 46.06], [-7.99, 2.29, 45.62], [-3.65, 0.8, 45.15], [-7.44, -5.37, 45.15], [-2.84, 7.97, 45.15], [-5.63, 1.47, 43.71], [-1.84, 7.63, 43.71], [-8.46, 4.75, 43.71], [-1.31, -0.03, 43.38], [-7.01, 1.95, 42.8], [-8.78, 1.61, 42.8], [-8.19, 3.32, 42.8], [-8.97, 2.63, 41.35], [-7.21, 2.97, 41.34], [-7.8, 1.28, 41.34], [-6.62, -4.76, 40.98], [-2.39, 10.11, 40.7], [-1.99, -0.67, 40.7], [-1.46, 0.9, 40.68], [-3.53, 7.25, 50.55], [-5.94, -4.06, 50.55], [-4.47, 0.2, 50.55], [-7.3, -1.19, 50.17], [-5.01, 7.77, 49.91], [-4.75, -3.03, 49.91], [-4.17, -1.35, 49.92], [-4.94, -2.02, 48.44], [-3.19, -1.68, 48.44], [-5.79, 7.09, 48.44], [-4.63, 1.12, 47.86], [-6.33, -1.54, 47.51], [-8.12, -1.88, 47.51], [-7.52, -0.16, 47.51], [-8.29, -0.83, 46.07], [-6.53, -0.53, 46.07], [-7.15, -2.21, 46.06], [-3.96, -2.35, 45.62], [-1.63, 6.61, 45.15], [-5.43, 0.44, 45.15], [-6.86, -3.65, 45.15], [-3.62, 7.28, 43.71], [-5.86, -3.99, 43.71], [-4.43, 0.11, 43.71], [-7.33, -1.19, 43.37], [-5.0, 7.76, 42.8], [-4.76, -3.04, 42.8], [-4.15, -1.33, 42.8], [-4.95, -2.01, 41.35], [-3.18, -1.68, 41.34], [-5.79, 7.09, 41.34], [-4.74, 1.13, 40.98], [-6.42, -1.48, 40.71], [-8.04, -1.81, 40.68], [-7.5, -0.25, 40.69], [-7.55, -4.37, 50.55], [-3.92, 1.75, 50.55], [-2.45, 6.01, 50.55], [-5.29, 4.62, 50.17], [-0.98, 3.12, 49.91], [-2.74, 2.78, 49.91], [-2.15, 4.47, 49.92], [-2.93, 3.79, 48.44], [-1.18, 4.13, 48.44], [-1.76, 2.44, 48.44], [-2.62, 6.93, 47.86], [-4.32, 4.27, 47.51], [-6.1, 3.93, 47.51], [-5.5, 5.65, 47.51], [-6.28, 4.98, 46.07], [-4.51, 5.28, 46.07], [-5.14, 3.6, 46.06], [-1.95, 3.46, 45.62], [-7.67, 5.45, 45.16], [-3.41, 6.24, 45.15], [-4.85, 2.16, 45.15], [-7.65, -4.34, 43.7], [-3.85, 1.82, 43.7], [-2.42, 5.91, 43.7], [-5.32, 4.62, 43.38], [-0.97, 3.11, 42.78], [-2.75, 2.77, 42.78], [-2.14, 4.49, 42.78], [-2.94, 3.8, 41.33], [-1.17, 4.13, 41.32], [-1.76, 2.44, 41.32], [-2.62, 7.02, 40.98], [-4.42, 4.3, 40.69], [-6.04, 3.99, 40.69], [-5.51, 5.55, 40.7]], "largest_force_eV_per_A": 0.069}, "notes_on_the_results": {"warnings": ["The Fermi level has reached r²SCAN's own conduction band, whose carriers hold it back, so the barriers are less sure. The edges are read just behind the relaxed atoms.", "A negative barrier's size isn't reliable, since the edges were corrected after the charge had settled, and the k-mesh misses the band's extremum. It means that there is little or no barrier, and that the other is about the gap."]}, "run_times": ["structure search with the learned potential PET-MAD and D3 (217 atoms): 477 s on 16 vCPUs (AMD EPYC).", "r²SCAN+rVV10 potentials and edges of a bulk crystal in our DFT code (8 atoms): 7 s on 16 vCPUs (AMD EPYC).", "HSE06 band edges of a bulk crystal in our DFT code (8 atoms): 10 s on 16 vCPUs (AMD EPYC).", "r²SCAN+rVV10 relaxation of a slab in our DFT code, 3 runs (105 to 217 atoms): 101 to 1,162 s each on 16 vCPUs (AMD EPYC, Intel Xeon).", "r²SCAN+rVV10 single point of a slab in our DFT code (217 atoms): 343 s on 60 vCPUs (AMD EPYC).", "r²SCAN+rVV10 single point of a slab in our DFT code, 2 runs (105 to 112 atoms): 45 to 372 s each on 16 vCPUs (AMD EPYC)."]}